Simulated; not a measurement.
{"material": "Fm-3m ZrO₂(110) on P-4m2 AlGaAs₂(100) [zincblende (110)]", "family": "junctions of semiconductors and insulators", "design": {"substrate": "AlGaAs2", "film": "ZrO2 Fm-3m", "fit": 1}, "method": "One abrupt interface between two stoichiometric slabs in vacuum, at 0 K, with the film strained to the substrate. Indices are on the axes of each space group's standard setting. Each crystal was relaxed beforehand in r²SCAN+rVV10 in VASP. The learned potential PET-MAD ranked its faces and endings, and with D3 chose the arrangement, and but for magnetic metals and some other magnets set the film's thinning and inner displacements and each slab's far face, which DFT holds as they are. r²SCAN+rVV10 in our DFT code (PAW, 480 eV, dipole correction) relaxed up to 6 Å on each side of the interface, and the same atoms of each slab alone, for up to three pairs of endings. The values are those of the pair with the highest work of separation less the cost of its two cuts, which is the potential's less what the bare slabs gain in DFT. Band edges are those of the unstrained bulk crystals in HSE06, plus any spin–orbit shift from r²SCAN in VASP, lined up by the atoms' potentials in each slab's middle, and followed to the interface along any field there.", "check_against_measurements": {"summary": "The valence offsets were compared with published measurements on 103 pairs, whatever face was measured, and the conduction offsets on 40, many of them derived from measured gaps. They were 0.91 and 0.93 eV off (root mean square). Half of the valence offsets were within 0.38 eV, but 19 missed by over 1 eV, and the worst by 3.9 eV. Sorted afterwards, those with a face that is said to be made neutral by a partly filled plane, or with a warning of a field, did no better than predicting no change, and those with a gap of over 6 eV were about 1.2 eV off. The work and the dipole are unchecked. About a fifth of the library was added after this comparison: most of its magnets, ordered alloys and semimetals, every crystal of over 24 atoms, and those with Pr, Nd or a noble gas.", "properties": {"valence offset": {"bar": "missed, with a mean error in a change of 0.92 eV, against a bar of 0.35 and 1.76 for predicting no change", "least_change_taken_as_resolved": "0.95 eV"}, "conduction offset": {"bar": "missed, with a mean error in a change of 0.70 eV, against a bar of 0.35 and 1.42 for predicting no change", "least_change_taken_as_resolved": "0.95 eV"}}}, "known_limit": "Our DFT code often warns that a k-mesh, which is shifted off Γ, lacks the crystal's symmetry. For 107 bulk crystals with that warning, the HSE06 gaps were within 0.1 eV of VASP's. Its effect on the slabs is untested.", "warnings": ["Under this face, AlGaAs₂'s ordered cell has planes with unlike shares of Ga and Al, where a random alloy's are alike. So its bare levels and the values belong to this ordering and ending, and needn't be the alloy's.", "AlGaAs₂ is a small ordered cell, which stands for a crystal whose mixed atoms are usually disordered. Its gap and band edges may differ from a random one's by a few tenths of an eV.", "Nothing tests how far the two crystals would react in time, or whether this interface could be grown. Other faces, endings or oxygen contents can give very different values."], "caution": "Some of these results are doubtful; see the notes after them.", "substrate": {"formula": "AlGaAs2", "space_group": "P-4m2", "lattice_lengths_A": [3.996, 3.996, 5.672], "face": "(100)", "cells_in_the_ending": 1, "outer_planes_before_relaxing": "AlAs, GaAs at 2.0 Å", "on_the_relaxed_bare_face": "each element's outermost atom lies at a depth of 0.0 Å for As, 0.7 Å for Al and 2.1 Å for Ga", "hse06_gap_eV": 1.75, "r2scan_rvv10_gap_without_spin_orbit_coupling_eV": 1.46, "spin_orbit_coupling_included": true, "bare_ionisation_energy_eV": 5.41, "bare_electron_affinity_eV": 3.66}, "film": {"formula": "ZrO2", "space_group": "Fm-3m", "lattice_lengths_A": [5.081, 5.081, 5.081], "face": "(110)", "cells_in_the_ending": 1, "outer_planes_before_relaxing": "ZrO₂, ZrO₂ at 1.8 Å", "on_the_relaxed_bare_face": "each element's outermost atom lies at a depth of 0.0 Å for O and 0.8 Å for Zr", "note": "The lattice lengths are the unstrained crystal's, and the bare levels the strained film's.", "hse06_gap_eV": 5.0, "r2scan_rvv10_gap_without_spin_orbit_coupling_eV": 3.89, "spin_orbit_coupling_included": true, "bare_ionisation_energy_eV": 7.34, "bare_electron_affinity_eV": 2.34}, "fit": "4 cells of ZrO₂(110) on 3 of AlGaAs₂(100), with [1-10] along [011], in 68.0 Å² and 204 atoms; the film is strained by −3.3% and −3.7% in the plane and +3.0% along its normal", "values": {"valence_offset_eV": -3.58, "conduction_offset_eV": -0.34, "work_of_separation_J_per_m2": 1.17, "shortest_distance_across_A": 1.72, "interface_dipole_eV": -1.66, "alignment": "staggered (type II), with the lower conduction edge in ZrO₂ and the higher valence edge in AlGaAs₂"}, "standard_errors": {}, "definitions": {"valence_offset_eV": "The film's valence edge less the substrate's.", "conduction_offset_eV": "The film's conduction edge less the substrate's.", "work_of_separation_J_per_m2": "The energy to part the interface into two relaxed slabs, with the film still strained.", "shortest_distance_across_A": "The shortest distance between an atom of the substrate and one of the film.", "interface_dipole_eV": "How far joining raises the film's levels against the substrate's, from where a common vacuum level puts them."}, "search": ["the learned potential PET-MAD, with D3's dispersion, relaxed 32 placings of 2 pairs of endings, and has a work of separation of 1.32 J/m² for this one", "AlGaAs₂ ends, before relaxing and in one cell of its face, in AlAs, GaAs at 2.0 Å", "ZrO₂ ends, before relaxing and in one cell of its face, in ZrO₂, ZrO₂ at 1.8 Å", "AlGaAs₂'s indices are on its ordered cell's axes, and its (100) is the (110) face of its parent zincblende"], "other_endings": ["in the same DFT with AlGaAs₂ ending in GaAs, AlAs at 2.0 Å, which ranks 0.50 J/m² behind: valence offset −2.19 eV, conduction offset +1.06 eV, dipole −0.36 eV and work of separation 0.67 J/m², with a bare ionisation energy of 5.51 eV for AlGaAs₂ and O–Ga nearest across (its joined cell's furthest atom, of O, moved 1.65 Å; less sure, for a rearranged joined cell and the start of a reaction or of mixing)"], "bonding": "shortest distance across 1.72 Å (O–Al, the film's atom first); contacts within 1.17 times their covalent radii and 0.7 Å of both atoms' shortest: O–Al 2.9 per nm² at 1.72–1.77 Å, Zr–As 2.9 per nm² at 2.88 Å", "structure": {"cell_A": [[3.996, 5.672, 0.0], [-7.992, 5.672, 0.0], [0.0, 0.0, 57.6]], "symbols": "Ga As Al As Ga As Al As Ga As Al As Ga As Al As Ga As Al As Ga As Al As Ga As Al As Ga As Al As Ga As Al As Ga As Al As Ga As Al As Ga As Al As Ga As Al As Ga As Al As Ga As Al As Ga As Al As Ga As Al As Ga As Al As Zr O O Zr O O Zr O O Zr O O Zr O O Zr O O Zr O O Zr O O Zr O O Zr O O Zr O O Zr O O Zr O O Zr O O Zr O O Zr O O Zr O O Zr O O Zr O O Zr O O Zr O O Zr O O Zr O O Zr O O Zr O O Zr O O Zr O O Zr O O Zr O O Zr O O Zr O O Zr O O Zr O O Zr O O Zr O O Zr O O Zr O O Zr O O Zr O O Zr O O Zr O O Zr O O Zr O O Zr O O", "substrate_atoms": 72, "positions_from_the_learned_potential_A": [[-4.0, 5.25, 7.66], [-2.0, 9.75, 6.96], [-2.0, 8.52, 9.1], [-4.0, 7.1, 9.21], [-3.99, 5.65, 11.21], [-2.0, 9.89, 11.17], [-2.0, 8.51, 13.19], [-4.0, 7.09, 13.19], [-4.0, 5.67, 15.19], [-2.0, 9.92, 15.19], [-2.0, 8.51, 17.19], [-4.0, 7.09, 17.19], [-4.0, 5.67, 19.18], [-2.0, 9.92, 19.18], [-2.0, 8.51, 21.18], [-4.0, 7.09, 21.18], [-4.0, 5.67, 23.18], [-2.0, 9.92, 23.18], [-2.01, 8.49, 25.16], [-4.0, 7.07, 25.17], [-3.98, 5.67, 27.22], [-2.0, 9.92, 27.15], [-2.07, 8.07, 28.72], [-4.11, 6.96, 29.26], [-4.0, 10.93, 7.66], [1.99, 4.08, 6.96], [2.0, 2.85, 9.1], [-0.0, 1.43, 9.21], [-3.99, 11.33, 11.21], [2.0, 4.22, 11.17], [2.0, 2.84, 13.19], [-0.0, 1.42, 13.19], [0.0, 0.0, 15.19], [2.0, 4.25, 15.19], [2.0, 2.84, 17.19], [-0.0, 1.42, 17.19], [0.0, 0.0, 19.18], [2.0, 4.25, 19.18], [2.0, 2.84, 21.18], [-0.0, 1.42, 21.18], [0.0, 0.0, 23.18], [2.0, 4.25, 23.18], [-5.97, 8.52, 25.19], [0.02, 1.43, 25.19], [-7.93, 5.75, 27.28], [2.05, 4.35, 27.1], [2.08, 2.95, 29.07], [0.13, 1.47, 29.29], [-0.0, 5.25, 7.66], [-2.0, 4.08, 6.96], [-2.0, 2.85, 9.1], [-0.0, 7.1, 9.21], [0.0, 5.65, 11.21], [-2.0, 4.22, 11.17], [-2.0, 2.84, 13.19], [-0.0, 7.09, 13.19], [-0.0, 5.67, 15.19], [-2.0, 4.25, 15.19], [-2.0, 2.84, 17.19], [-0.0, 7.09, 17.19], [-0.0, 5.67, 19.18], [-2.0, 4.25, 19.18], [-2.0, 2.84, 21.18], [-0.0, 7.09, 21.18], [-0.0, 5.67, 23.18], [-2.0, 4.25, 23.18], [-2.01, 2.79, 25.15], [-0.03, 7.05, 25.22], [-0.06, 5.56, 27.25], [-2.05, 4.15, 27.13], [-2.02, 2.63, 29.06], [-0.05, 6.89, 29.33], [-6.76, 6.99, 50.37], [-4.77, 7.7, 50.63], [-2.75, 6.27, 50.64], [-3.76, 6.99, 48.9], [-3.75, 4.86, 48.73], [-5.78, 6.29, 48.73], [-6.75, 6.99, 46.82], [-4.73, 7.68, 46.89], [-2.77, 6.29, 46.89], [-3.76, 6.99, 45.05], [-3.74, 4.85, 45.05], [-5.78, 6.29, 45.05], [-6.76, 6.99, 43.2], [-4.74, 7.69, 43.2], [-2.78, 6.29, 43.2], [-3.76, 6.99, 41.34], [-3.74, 4.85, 41.34], [-5.78, 6.29, 41.34], [-6.76, 6.99, 39.49], [-4.74, 7.69, 39.49], [-2.78, 6.29, 39.49], [-3.76, 6.99, 37.64], [-3.74, 4.85, 37.64], [-5.78, 6.29, 37.64], [-6.71, 6.95, 35.85], [-4.75, 7.67, 35.7], [-2.77, 6.3, 35.9], [-3.89, 7.06, 33.83], [-3.74, 5.0, 34.0], [-5.94, 6.15, 33.92], [-6.85, 6.81, 32.07], [-5.08, 7.85, 32.29], [-2.77, 6.37, 32.0], [-2.76, 4.15, 50.37], [-0.77, 4.87, 50.63], [1.25, 3.43, 50.64], [0.23, 4.16, 48.9], [0.24, 2.02, 48.73], [-1.78, 3.46, 48.73], [-2.76, 4.15, 46.82], [-0.74, 4.85, 46.89], [1.23, 3.45, 46.89], [0.24, 4.15, 45.05], [0.26, 2.02, 45.05], [-1.78, 3.45, 45.05], [-2.76, 4.15, 43.2], [-0.74, 4.85, 43.2], [1.22, 3.45, 43.2], [0.24, 4.15, 41.34], [0.26, 2.02, 41.34], [-1.78, 3.45, 41.34], [-2.76, 4.15, 39.49], [-0.74, 4.85, 39.49], [1.22, 3.45, 39.49], [0.24, 4.15, 37.64], [0.26, 2.02, 37.64], [-1.78, 3.45, 37.64], [-2.81, 4.18, 35.83], [-0.77, 4.88, 35.68], [1.21, 3.44, 35.85], [0.17, 4.22, 34.02], [0.37, 2.21, 33.74], [-1.92, 3.32, 33.84], [-2.68, 4.33, 32.14], [-0.6, 4.84, 32.22], [2.23, 3.99, 30.47], [-4.76, 9.83, 50.37], [-6.76, 4.87, 50.63], [-4.75, 3.43, 50.64], [-5.76, 4.16, 48.9], [-1.75, 7.7, 48.73], [-3.78, 9.13, 48.73], [-4.76, 9.82, 46.82], [-6.73, 4.85, 46.89], [-4.77, 3.45, 46.89], [-5.76, 4.15, 45.05], [-1.74, 7.69, 45.05], [-3.78, 9.13, 45.05], [-4.76, 9.82, 43.2], [-6.74, 4.85, 43.2], [-4.78, 3.45, 43.2], [-5.76, 4.15, 41.34], [-1.74, 7.69, 41.34], [-3.78, 9.13, 41.34], [-4.76, 9.82, 39.49], [-6.74, 4.85, 39.49], [-4.78, 3.45, 39.49], [-5.76, 4.15, 37.64], [-1.74, 7.69, 37.64], [-3.78, 9.13, 37.64], [-4.72, 9.78, 35.82], [-6.73, 4.84, 35.89], [-4.77, 3.44, 35.71], [-5.68, 4.08, 33.83], [-1.84, 7.59, 33.96], [-3.7, 9.23, 33.96], [-4.74, 9.93, 32.09], [-6.75, 4.81, 31.89], [-4.49, 3.25, 32.24], [-0.77, 6.99, 50.37], [-2.77, 2.03, 50.63], [-0.75, 0.6, 50.64], [-1.76, 1.32, 48.9], [2.24, 4.86, 48.73], [0.22, 6.29, 48.73], [-0.76, 6.99, 46.82], [-2.73, 2.01, 46.89], [-0.77, 0.61, 46.89], [-1.76, 1.32, 45.05], [2.25, 4.85, 45.05], [0.22, 6.29, 45.05], [-0.76, 6.99, 43.2], [-2.74, 2.02, 43.2], [-0.78, 0.62, 43.2], [-1.76, 1.32, 41.34], [2.25, 4.85, 41.34], [0.22, 6.29, 41.34], [-0.76, 6.99, 39.49], [-2.74, 2.02, 39.49], [-0.78, 0.62, 39.49], [-1.76, 1.32, 37.64], [2.25, 4.85, 37.64], [0.22, 6.29, 37.64], [-0.79, 7.03, 35.84], [-2.72, 2.01, 35.87], [-0.73, 0.6, 35.67], [-1.67, 1.29, 34.02], [2.13, 4.7, 33.83], [0.34, 6.52, 33.84], [-0.86, 6.9, 32.16], [-2.3, 3.61, 30.44], [-0.91, 0.71, 32.19]], "relaxed_positions_A": [[-4.0, 5.25, 7.66], [-2.0, 9.75, 6.96], [-2.0, 8.52, 9.1], [-4.0, 7.1, 9.21], [-3.99, 5.65, 11.21], [-2.0, 9.89, 11.17], [-2.0, 8.51, 13.19], [-4.0, 7.09, 13.19], [-4.0, 5.67, 15.19], [-2.0, 9.92, 15.19], [-2.0, 8.51, 17.19], [-4.0, 7.09, 17.19], [-4.0, 5.67, 19.18], [-2.0, 9.92, 19.18], [-2.0, 8.51, 21.18], [-4.0, 7.09, 21.18], [-4.0, 5.67, 23.18], [-2.0, 9.92, 23.18], [-2.01, 8.5, 25.16], [-4.0, 7.07, 25.18], [-3.98, 5.68, 27.21], [-1.99, 9.93, 27.17], [-2.08, 8.1, 28.74], [-4.11, 6.96, 29.29], [-4.0, 10.93, 7.66], [1.99, 4.08, 6.96], [2.0, 2.85, 9.1], [-0.0, 1.43, 9.21], [-3.99, 11.33, 11.21], [2.0, 4.22, 11.17], [2.0, 2.84, 13.19], [0.0, 1.42, 13.19], [0.0, 0.0, 15.19], [2.0, 4.25, 15.19], [2.0, 2.84, 17.19], [0.0, 1.42, 17.19], [0.0, 0.0, 19.18], [2.0, 4.25, 19.18], [2.0, 2.84, 21.18], [0.0, 1.42, 21.18], [0.0, 0.0, 23.18], [2.0, 4.25, 23.18], [-5.97, 8.53, 25.17], [0.03, 1.43, 25.19], [-7.93, 5.75, 27.25], [2.04, 4.36, 27.11], [2.08, 2.95, 29.05], [0.14, 1.46, 29.29], [-0.0, 5.25, 7.66], [-2.0, 4.08, 6.96], [-2.0, 2.85, 9.1], [-0.0, 7.1, 9.21], [0.0, 5.65, 11.21], [-2.0, 4.22, 11.17], [-2.0, 2.84, 13.19], [0.0, 7.09, 13.19], [0.0, 5.67, 15.19], [-2.0, 4.25, 15.19], [-2.0, 2.84, 17.19], [0.0, 7.09, 17.19], [0.0, 5.67, 19.18], [-2.0, 4.25, 19.18], [-2.0, 2.84, 21.18], [0.0, 7.09, 21.18], [0.0, 5.67, 23.18], [-2.0, 4.25, 23.18], [-2.01, 2.8, 25.15], [-0.02, 7.06, 25.22], [-0.07, 5.58, 27.22], [-2.05, 4.16, 27.16], [-2.03, 2.61, 29.07], [-0.07, 6.89, 29.36], [-6.75, 6.99, 50.39], [-4.76, 7.7, 50.65], [-2.74, 6.27, 50.65], [-3.76, 6.99, 48.91], [-3.74, 4.86, 48.75], [-5.77, 6.29, 48.74], [-6.75, 6.99, 46.84], [-4.73, 7.68, 46.91], [-2.76, 6.28, 46.9], [-3.75, 6.99, 45.06], [-3.73, 4.85, 45.06], [-5.77, 6.29, 45.06], [-6.75, 6.99, 43.21], [-4.73, 7.69, 43.21], [-2.77, 6.29, 43.21], [-3.75, 6.99, 41.36], [-3.73, 4.85, 41.36], [-5.77, 6.29, 41.36], [-6.75, 6.99, 39.51], [-4.73, 7.69, 39.51], [-2.77, 6.29, 39.51], [-3.75, 6.99, 37.66], [-3.73, 4.85, 37.66], [-5.77, 6.29, 37.66], [-6.69, 6.95, 35.8], [-4.72, 7.66, 35.71], [-2.74, 6.28, 35.94], [-3.9, 7.07, 33.79], [-3.73, 5.01, 34.02], [-5.93, 6.15, 33.93], [-6.88, 6.8, 31.98], [-5.1, 7.86, 32.32], [-2.78, 6.38, 32.0], [-2.76, 4.15, 50.39], [-0.76, 4.87, 50.65], [1.25, 3.43, 50.65], [0.24, 4.15, 48.91], [0.25, 2.02, 48.75], [-1.78, 3.46, 48.74], [-2.75, 4.15, 46.84], [-0.73, 4.84, 46.91], [1.23, 3.45, 46.9], [0.24, 4.15, 45.06], [0.26, 2.01, 45.06], [-1.77, 3.45, 45.06], [-2.75, 4.15, 43.21], [-0.74, 4.85, 43.21], [1.22, 3.45, 43.21], [0.24, 4.15, 41.36], [0.26, 2.01, 41.36], [-1.77, 3.45, 41.36], [-2.75, 4.15, 39.51], [-0.74, 4.85, 39.51], [1.22, 3.45, 39.51], [0.24, 4.15, 37.66], [0.26, 2.01, 37.66], [-1.77, 3.45, 37.66], [-2.8, 4.19, 35.8], [-0.74, 4.87, 35.69], [1.22, 3.43, 35.87], [0.17, 4.21, 34.0], [0.37, 2.21, 33.75], [-1.92, 3.33, 33.85], [-2.7, 4.33, 32.13], [-0.61, 4.85, 32.24], [2.18, 3.98, 30.48], [-4.75, 9.82, 50.39], [-6.76, 4.87, 50.65], [-4.74, 3.43, 50.65], [-5.75, 4.15, 48.91], [-1.75, 7.69, 48.75], [-3.77, 9.13, 48.74], [-4.75, 9.82, 46.84], [-6.72, 4.84, 46.91], [-4.76, 3.45, 46.9], [-5.75, 4.15, 45.06], [-1.73, 7.69, 45.06], [-3.77, 9.12, 45.06], [-4.75, 9.82, 43.21], [-6.73, 4.85, 43.21], [-4.77, 3.45, 43.21], [-5.75, 4.15, 41.36], [-1.73, 7.69, 41.36], [-3.77, 9.12, 41.36], [-4.75, 9.82, 39.51], [-6.73, 4.85, 39.51], [-4.77, 3.45, 39.51], [-5.75, 4.15, 37.66], [-1.73, 7.69, 37.66], [-3.77, 9.12, 37.66], [-4.71, 9.78, 35.79], [-6.72, 4.83, 35.91], [-4.76, 3.44, 35.72], [-5.68, 4.08, 33.83], [-1.86, 7.59, 33.99], [-3.7, 9.24, 33.95], [-4.76, 9.93, 32.06], [-6.76, 4.82, 31.87], [-4.51, 3.27, 32.27], [-0.76, 6.99, 50.39], [-2.76, 2.03, 50.65], [-0.74, 0.6, 50.65], [-1.76, 1.32, 48.91], [2.25, 4.86, 48.75], [0.22, 6.29, 48.74], [-0.75, 6.99, 46.84], [-2.73, 2.01, 46.91], [-0.76, 0.61, 46.9], [-1.75, 1.31, 45.06], [2.26, 4.85, 45.06], [0.22, 6.29, 45.06], [-0.75, 6.99, 43.21], [-2.73, 2.01, 43.21], [-0.77, 0.62, 43.21], [-1.75, 1.31, 41.36], [2.26, 4.85, 41.36], [0.22, 6.29, 41.36], [-0.75, 6.99, 39.51], [-2.73, 2.01, 39.51], [-0.77, 0.62, 39.51], [-1.75, 1.31, 37.66], [2.26, 4.85, 37.66], [0.22, 6.29, 37.66], [-0.79, 7.03, 35.81], [-2.7, 2.0, 35.89], [-0.72, 0.59, 35.68], [-1.66, 1.29, 34.01], [2.13, 4.71, 33.84], [0.34, 6.54, 33.83], [-0.86, 6.9, 32.12], [-2.26, 3.54, 30.5], [-0.91, 0.7, 32.2]], "largest_force_eV_per_A": 0.025}, "notes_on_the_results": {"warnings": ["In the slab of ZrO₂, the elements' potentials have shifted from the bulk's by amounts that differ by 0.41 eV, and their mean places its edges.", "The joined cell has rearranged, moving an atom of O in ZrO₂ by 2.3 Å, and another search could end elsewhere.", "The crystals have begun to react or mix, and the values include that. These atoms have lost at least half of their shortest bonds to their own crystal, and are bonded to the other: 2 O of ZrO₂ (from Zr to Al)."]}, "run_times": ["structure search with the learned potential PET-MAD and D3 (204 atoms): 926 s on 16 vCPUs (AMD EPYC).", "r²SCAN+rVV10 potentials and edges of a bulk crystal in our DFT code, 2 runs (3 to 4 atoms): 3 to 7 s each on 16 vCPUs (AMD EPYC, Intel Xeon).", "HSE06 band edges of a bulk crystal in our DFT code, 2 runs (3 to 4 atoms): 7 to 9 s each on 16 vCPUs (AMD EPYC, Intel Xeon).", "r²SCAN+rVV10 relaxation of a slab in our DFT code, 5 runs (72 to 204 atoms): 44 to 800 s each on 16 vCPUs (AMD EPYC, Intel Xeon).", "r²SCAN+rVV10 single point of a slab in our DFT code, 5 runs (72 to 204 atoms): 47 to 353 s each on 16 vCPUs (AMD EPYC)."]}